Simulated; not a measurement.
{"film": "amorphous In–Ga oxide (In:Ga = 1:5)", "defect": "one added O", "series": "Added O atoms in amorphous In–Ga oxide (In:Ga = 1:5), from site to site", "method": "Plane-wave PAW DFT in our DFT code, at the one k-point (¼, ¼, ¼) and at the film's own fixed lattice. r²SCAN found the structures, with the middle of a smooth cutoff at 330 eV in the searches and then at 540 eV. HSE06, DD-PBE0 and HISS are single points at those structures, at 510 eV. DD-PBE0 has 1/ε∞ = 0.298 of exact exchange, by the film's calculated ε∞, and HISS is a double range-separated hybrid. An even number of electrons was relaxed without spin, and then tested for a lower magnetic state in r²SCAN, but in the hybrids only at a peroxide's saddles with a narrow gap. \"HSE06, relaxed\" is no single point, but has each structure converged again in HSE06. At each charge DFT relaxed starting structures about the site. Where a first round of those gave a form of the wanted sort, with an even number of electrons, a learned potential proposed more. The lowest form of that sort was taken, which needn't be the lowest in the cell. Where hops were searched, it then settled, step by step, into any lower minimum that it reaches with its charge kept, either over less than 0.2 eV or, if that minimum is no hop away, by a way no higher than its lowest hop. The film wasn't annealed about it. At −2 the added O is an oxide ion like the rest, and is taken to be the one that is left over when all O are matched to the perfect film's sites by the least movement. At 0 two O are bonded, as a peroxide. The first starts lay within about 3.5 Å of the chosen O, and were followed wherever they relaxed to. The charge −1, which has one hole within 4.2 Å of the added O, was searched from their forms. A single hole counts as trapped if two atoms have at least 0.45 of its spin in r²SCAN, by Hirshfeld's moments. r²SCAN tends to spread a hole, and to distort the film too little about it. It may find none where a hybrid would, and the hybrids' single points may bind one too weakly. That, or a missed form, would make the correlation energy U too low. So a hole was also relaxed in HSE06 directly, with the metals pushed back from one O near the defect, and the spin set there. It began from r²SCAN's lowest minimum, or from the form with no hole, and r²SCAN's starts may include its result. In \"HSE06, relaxed\", levels and comparisons between sites take the lower of the two forms, unless that hole went over 4.2 Å away. Where it's over 0.1 eV the lower, those comparisons leave out the other methods' values that involve this charge, as a film's means always do. They leave out those values in every method where HSE06's hole didn't stay at the defect, and r²SCAN's lies over 0.2 eV above one that spread or went elsewhere. A hop moves the defect by over 1.5 Å, or changes which anions are bonded to each other. It keeps its charge all the way, and in r²SCAN has a barrier back of at least 0.15 eV. Ways on which the charge leaves for a band weren't aimed at, and don't count. An oxide ion often moves by pushing on the next, so any O within 3 Å of it may make that move. But where the spare's own place moves no more than 1.5 Å, it's called a rearrangement, and isn't ranked among the ion's hops. A peroxide's paths were searched without spin, so a lower one on which its two holes part would be missed. A hop's barrier is r²SCAN's highest saddle over the start, with no zero-point energy or correction for images. Where it has several, those within 0.1 eV of that one were tested too, and some lower ones, as where its prefactor is large. So was every saddle at which a peroxide's bond is over 1.6 Å long, or shared with a third O, as the hybrids raise those. Its rate adds the waiting time over any of them that lengthens the wait by a quarter or more in some method. An untested one may still be the slowest. A rate is along that one way, and counts no time in any minimum but the start. A hop's end may fall further. A single hop may be undone, so these aren't the activation energies of diffusion. Climbing-image nudged elastic bands (NEBs) ran towards the likeliest neighbouring minima. A saddle was sought at each hump, and any that converged was relaxed down both sides, until saddles, or NEBs with no hump, joined the two ends, or a few rounds had run. The lowest hops found are given, with each sort of end in turn. Rates are from harmonic transition-state theory with quantum modes and no thermal expansion, times Skodje and Truhlar's tunnelling factor for a parabolic barrier. A prefactor is one saddle's rate divided by exp(−barrier/kT), so it includes the zero-point energy, which the barrier leaves out. Every method's rate has r²SCAN's prefactor, in which any other mode within 15 cm⁻¹ of zero counts as 15. The modes are the whole cell's, at the lower cutoff. Structures and charges are r²SCAN's. A way that was still unjoined after a few rounds of NEBs was dropped, unless those put it under every joined hop, in which case more were run. In, Ga and Zn count as bonded to O, F or N within 2.65, 2.35 and 2.5 Å, and to Cl within 0.35 more. Two anions are bonded within 2.1 Å, or 2.3 with Cl. A metal's count of O leaves out an added O₂. Its bond to O is broken or made if it passes that length by 0.15 Å on both sides.", "film's_making": "The film is modelled by 8 cubic, periodic and stoichiometric cells of 180 atoms, with no surface and no hydrogen of their own. A learned potential cooled each from a melt, at 10 K/ps from 1,900 to 700 K, at no pressure. r²SCAN relaxed the cells to zero pressure, though a cube keeps a shear stress of about 1 GPa, and aged them: it put a vacancy (neutral, and +2) or a proton at each O, or a hydride beside each metal atom, relaxed, undid that and relaxed again, and kept any form that was over 0.04 eV lower with no O–O or metal–metal bond. A wider search can still find lower ones. A sputtered or ALD film isn't made so, and its structure may differ.", "known_errors": "At 14 sites of seven such defects in two compositions, r²SCAN's search was repeated with about twice the starts and paths. Two, of F and Cl in an O's place, found lower starts and hadn't ended. Of the others' 14 lowest barriers, eight stayed within 0.05 eV, and six fell, by 3 to 23%, so a lower hop is often missed. Converged again in cells four times as large, in r²SCAN at the lower cutoff, 13 barriers moved by 0.06 eV (root mean square; 4% of their mean), and one of them by about 20%. Another, which moves 26 atoms, didn't converge there. At the same structures, 94 r²SCAN barriers, none of them O₂'s, differed in VASP by 0.05 eV (root mean square; 4% of their mean), and the oxide ion's by 9%. Against the RPA at the same structures, 131 barriers of F, Cl, N₂ and the oxide ion differed by 8% in r²SCAN, 4% in HSE06, 5% in DD-PBE0 and 14% in HISS (root mean squares, over their mean of 1.3 eV). But 31 of a peroxide were on average 5% under the RPA's in r²SCAN, and 28% over it in HSE06, 33% in DD-PBE0 and 55% in HISS. These defects' prefactors weren't tested, and nor was the harmonic approximation.", "lab_check": "We know of no measured barrier or rate that is surely this defect's, so these values are unchecked.", "cell": {"atoms": "In12 Ga60 O108", "side_Å": 12.98, "film's_density_g/cm³": 5.5}, "site": "cell 8, site 93, an O that was chosen at random, apart from its cell's others", "charges": [{"charge": "−2", "start": {"it_is": "an oxide ion", "its_anions": [{"atom": "O", "its_metals_(and_how_many_O_each_has)": "Ga at 1.90 Å (5 O), Ga at 1.99 Å (5 O), Ga at 2.02 Å (5 O), In at 2.12 Å (6 O)", "Bader_charge_e": -1.32}]}, "other_charges'_lowest_forms,_with_electrons_at_the_conduction_edge": {"0": {"away_Å": 7.2, "over_this_start,_with_that_move_but_no_barrier_eV": {"r²SCAN": 2.39, "HSE06": 2.94, "DD-PBE0": 4.05, "HISS": 4.15, "HSE06, relaxed": 2.99}}, "−1": {"away_Å": 0.3}}, "search": "22 relaxations at neighbouring places, 15 NEBs and 21 saddles, some of which may be the same", "hops": [{"hop": "the spare oxide ion moves on", "the_spare's_place_moves,_whichever_O_takes_it,_by_Å": 4.32, "saddles_on_the_way": 2, "film's_change": {"furthest_move": "O by 2.52 Å", "move_over_0.5_Å": "10 O and 2 Ga", "bonds_broken": "1 In–O and 7 Ga–O", "bonds_made": "4 In–O and 6 Ga–O"}, "saddle": {"its_unstable_mode_moves_most": "O", "imaginary_wavenumber_cm⁻¹": 46}, "end": {"it_is": "an oxide ion", "its_anions": [{"atom": "O", "its_metals_(and_how_many_O_each_has)": "Ga at 1.89 Å (4 O), Ga at 1.93 Å (5 O), Ga at 2.03 Å (5 O), In at 2.40 Å (6 O)", "Bader_charge_e": -1.3}]}, "end_over_the_start_eV": {"r²SCAN": 0.47, "HSE06": 0.61, "DD-PBE0": 0.69, "HISS": 0.8, "HSE06, relaxed": 0.62}, "barrier_eV": {"r²SCAN": 0.68, "HSE06": 0.76, "DD-PBE0": 0.83, "HISS": 0.94}, "barrier's_range_across_methods": {"eV": 0.26, "percent_of_their_mean": 32}, "zero-point_change_eV": -0.06, "rates": {"100 °C": {"prefactor_THz": 48.0, "log10_of_the_rate_per_second": {"r²SCAN": 4.5, "HSE06": 3.4, "DD-PBE0": 2.5, "HISS": 1.0}, "range_in_decades": 3.5}, "250 °C": {"prefactor_THz": 37.0, "log10_of_the_rate_per_second": {"r²SCAN": 7.0, "HSE06": 6.2, "DD-PBE0": 5.6, "HISS": 4.5}, "range_in_decades": 2.5}, "400 °C": {"prefactor_THz": 33.0, "log10_of_the_rate_per_second": {"r²SCAN": 8.4, "HSE06": 7.8, "DD-PBE0": 7.3, "HISS": 6.5}, "range_in_decades": 1.9}}, "notes": ["At the saddle, a run in relaxed HSE06 failed."]}, {"hop": "the spare oxide ion moves on", "the_spare's_place_moves,_whichever_O_takes_it,_by_Å": 5.1, "saddles_on_the_way": 2, "film's_change": {"furthest_move": "O by 2.44 Å", "move_over_0.5_Å": "4 O", "bonds_broken": "2 In–O and 4 Ga–O", "bonds_made": "1 In–O and 3 Ga–O"}, "saddle": {"its_unstable_mode_moves_most": "O", "moving_O's_metals": "Ga at 1.79 Å (5 O), Ga at 1.83 Å (5 O)", "atoms_within_3.5_Å_of_the_moving_O_xyz": "O 0.00 0.00 0.00; Ga 1.51 0.91 0.29; Ga -1.56 -0.66 -0.69; Ga -0.24 1.50 -1.93; Ga 0.43 -2.22 1.06; O -0.72 -2.38 -0.34; O 1.97 -1.07 1.20; O 0.74 2.50 -0.63; O -1.98 1.11 -1.50; O -2.62 -0.24 0.82; O 0.64 0.11 -2.78; O 1.82 1.55 1.99; O 2.88 0.81 -0.97; Ga 2.34 -0.61 -2.34", "imaginary_wavenumber_cm⁻¹": 158}, "end": {"it_is": "an oxide ion", "its_anions": [{"atom": "O", "its_metals_(and_how_many_O_each_has)": "Ga at 1.91 Å (5 O), Ga at 1.94 Å (6 O), In at 2.15 Å (6 O)", "Bader_charge_e": -1.31}]}, "end_over_the_start_eV": {"r²SCAN": 0.32, "HSE06": 0.32, "DD-PBE0": 0.32, "HISS": 0.33, "HSE06, relaxed": 0.32}, "barrier_eV": {"r²SCAN": 0.7, "HSE06": 0.66, "DD-PBE0": 0.64, "HISS": 0.58, "HSE06, relaxed": 0.66}, "barrier's_range_across_methods": {"eV": 0.12, "percent_of_their_mean": 18}, "zero-point_change_eV": 0.0, "rates": {"100 °C": {"prefactor_THz": 11.0, "log10_of_the_rate_per_second": {"r²SCAN": 3.6, "HSE06": 4.1, "DD-PBE0": 4.4, "HISS": 5.2, "HSE06, relaxed": 4.1}, "range_in_decades": 1.6}, "250 °C": {"prefactor_THz": 11.0, "log10_of_the_rate_per_second": {"r²SCAN": 6.3, "HSE06": 6.7, "DD-PBE0": 6.9, "HISS": 7.5, "HSE06, relaxed": 6.7}, "range_in_decades": 1.1}, "400 °C": {"prefactor_THz": 11.0, "log10_of_the_rate_per_second": {"r²SCAN": 7.8, "HSE06": 8.1, "DD-PBE0": 8.3, "HISS": 8.7, "HSE06, relaxed": 8.1}, "range_in_decades": 0.9}}}], "barriers_of_the_other_hops_that_were_found,_in_r²SCAN_at_the_lower_cutoff_eV": [0.79, 1.58, 1.58]}, {"charge": "0", "start": {"it_is": "a peroxide ion", "bonds": ["O–O at 1.472 Å"], "its_anions": [{"atom": "O", "its_metals_(and_how_many_O_each_has)": "Ga at 1.98 Å (5 O), Ga at 1.99 Å (4 O)", "Bader_charge_e": -0.74}, {"atom": "O", "its_metals_(and_how_many_O_each_has)": "Ga at 2.17 Å (6 O), In at 2.22 Å (6 O)", "Bader_charge_e": -0.72}]}, "other_charges'_lowest_forms,_with_electrons_at_the_conduction_edge": {"−1": {"away_Å": 7.1, "over_this_start,_with_that_move_but_no_barrier_eV": {"r²SCAN": -1.0, "HSE06": -1.12, "DD-PBE0": -1.69, "HISS": -1.7, "HSE06, relaxed": -1.15}}, "−2": {"away_Å": 7.2, "over_this_start,_with_that_move_but_no_barrier_eV": {"r²SCAN": -2.39, "HSE06": -2.94, "DD-PBE0": -4.05, "HISS": -4.15, "HSE06, relaxed": -2.99}}}, "search": "36 relaxations at neighbouring places, 22 NEBs and 29 saddles, some of which may be the same", "hops": [{"hop": "the O–O bond passes to another pair of O", "saddles_on_the_way": 1, "film's_change": {"furthest_move": "O by 2.33 Å", "move_over_0.5_Å": "2 O and 1 Ga", "bonds_broken": "2 In–O and 2 Ga–O", "bonds_made": "2 In–O and 2 Ga–O"}, "saddle": {"its_unstable_mode_moves_most": "O", "bonds": ["O–O at 1.860 Å", "O–O at 2.006 Å"], "its_anions": [{"atom": "O", "its_metals_(and_how_many_O_each_has)": "Ga at 1.92 Å (5 O), Ga at 2.10 Å (5 O), In at 2.11 Å (6 O), Ga at 2.32 Å (6 O)", "Bader_charge_e": -1.02}, {"atom": "O", "its_metals_(and_how_many_O_each_has)": "Ga at 1.94 Å (4 O), Ga at 2.00 Å (5 O), In at 2.23 Å (5 O)", "Bader_charge_e": -1.09}, {"atom": "O", "its_metals_(and_how_many_O_each_has)": "Ga at 1.91 Å (6 O)", "Bader_charge_e": -0.67}], "moving_O's_metals": "Ga at 1.91 Å (6 O)", "imaginary_wavenumber_cm⁻¹": 310}, "end": {"it_is": "a peroxide ion", "bonds": ["O–O at 1.532 Å"], "its_anions": [{"atom": "O", "its_metals_(and_how_many_O_each_has)": "Ga at 1.96 Å (5 O), Ga at 2.30 Å (6 O), In at 2.32 Å (7 O)", "Bader_charge_e": -0.72}, {"atom": "O", "its_metals_(and_how_many_O_each_has)": "Ga at 1.97 Å (6 O), Ga at 1.99 Å (5 O), In at 2.24 Å (7 O)", "Bader_charge_e": -0.75}]}, "end_over_the_start_eV": {"r²SCAN": 0.54, "HSE06": 0.51, "DD-PBE0": 0.47, "HISS": 0.41, "HSE06, relaxed": 0.5}, "barrier_eV": {"r²SCAN": 1.02, "HSE06": 1.35, "DD-PBE0": 1.44, "HISS": 1.63, "HSE06, relaxed": 1.34}, "barrier's_range_across_methods": {"eV": 0.61, "percent_of_their_mean": 45}, "zero-point_change_eV": -0.03, "rates": {"100 °C": {"prefactor_THz": 51.0, "log10_of_the_rate_per_second": {"r²SCAN": -0.1, "HSE06": -4.5, "DD-PBE0": -5.7, "HISS": -8.4, "HSE06, relaxed": -4.3}, "range_in_decades": 8.3}, "250 °C": {"prefactor_THz": 46.0, "log10_of_the_rate_per_second": {"r²SCAN": 3.8, "HSE06": 0.7, "DD-PBE0": -0.2, "HISS": -2.1, "HSE06, relaxed": 0.8}, "range_in_decades": 5.9}, "400 °C": {"prefactor_THz": 44.0, "log10_of_the_rate_per_second": {"r²SCAN": 6.0, "HSE06": 3.5, "DD-PBE0": 2.9, "HISS": 1.4, "HSE06, relaxed": 3.6}, "range_in_decades": 4.6}}}], "barriers_of_the_other_hops_that_were_found,_in_r²SCAN_at_the_lower_cutoff_eV": [1.08, 1.21, 1.22, 1.39, 1.65, 1.69, 2.28], "notes": ["In r²SCAN, HSE06, DD-PBE0, HISS and relaxed HSE06, another charge's lowest form lies under the top of every hop that was found, so it may sooner change its charge in a film that has free electrons. Doing so in place may take more."]}], "note_on_the_runs": "A run of rough relaxations has up to four, with the time of all and the steps of the longest.", "run_times": ["rough r²SCAN relaxations of a search, in our DFT code, 15 runs (181 atoms): 292 to 2,846 s each on 4 vCPUs (AMD EPYC, AMD EPYC 9755, Intel Xeon).", "rough r²SCAN bands, with their saddles and descents, in our DFT code, 37 runs (181 atoms): 532 to 4,161 s each on 4 vCPUs (AMD EPYC, AMD EPYC 9755, Intel Xeon).", "r²SCAN saddle search and single point, in our DFT code, 3 runs (181 atoms): 268 to 429 s each on 8 vCPUs (AMD EPYC).", "single points in HSE06, DD-PBE0, HISS, with the search for lower states, in our DFT code, 6 runs (181 atoms): 38 to 41 s each on one H100.", "r²SCAN relaxation and single point, in our DFT code, 3 runs (181 atoms): 210 to 230 s each on 8 vCPUs (AMD EPYC, AMD EPYC 9755).", "HSE06 relaxation and single point, in our DFT code, 3 runs (181 atoms): 21 to 24 s each on one H100.", "the whole cell's rough r²SCAN force constants, by finite differences, in our DFT code, 5 runs (181 atoms): 188 to 213 s each on one H100.", "HSE06 saddle search and single point, in our DFT code, 2 runs (181 atoms): 27 to 35 s each on one H100."]}